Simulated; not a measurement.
{"formula": "MgPt4P6", "space_group": "C2/c", "property": "plasma frequency and Fermi velocity", "method": {"name": "r²SCAN", "program": "The DFT code and BoltzTraP2 26.3.1", "known_error": "In our tests on 28 metals, its plasma frequencies missed the measured ones by 13% in the median and were mostly too high, most of all in the magnets Fe and FeSn, at 1.7 and 2.6 times the measured."}, "notes": ["BoltzTraP2 interpolated the bands from 418 irreducible k-points. The sums over the Fermi surface are at 300 K, without spin–orbit coupling. The plasma frequency is Drude's, unscreened. All electrons are taken to have one mean free path λ, which isn't calculated. Correlations that make electrons heavier are left out."], "caution": "Some of these results are doubtful; see the notes after them.", "structure": {"cell": {"a": 8.091, "b": 7.957, "c": 11.428, "beta": 90.99}, "sites": [["Mg", "4e", 0, 0.0897, 0.25], ["Pt", "4a", 0, 0, 0], ["Pt", "4b", 0, 0.5, 0], ["Pt", "8f", 0.2204, 0.214, 0.7499], ["P", "8f", 0.1109, 0.4823, 0.6952], ["P", "8f", 0.1375, 0.2463, 0.9476], ["P", "8f", 0.2478, 0.3629, 0.4458]], "relaxed_in": "r²SCAN", "starting_structure": "a guess, made by putting other elements into another crystal's structure, and relaxing or resizing it with learned potentials"}, "values": {"plasma_frequency_eV": 1.12, "rms_fermi_velocity_1e5_m_per_s": 3.12, "resistivity_times_mean_free_path_1e-16_ohm_m2": 126, "lowest_plasma_frequency_eV": 0.9, "highest_plasma_frequency_eV": 1.22, "resistivity_times_mean_free_path_along_best_axis_1e-16_ohm_m2": 107, "resistivity_times_mean_free_path_along_worst_axis_1e-16_ohm_m2": 182}, "ground_state": {"method": "r²SCAN", "program": "dft", "energy_above_hull_meV_per_atom": 35, "magnetic_order": "none"}, "notes_on_the_results": {"notes": ["The plasma frequency is 0.90 eV at 3° from c and 1.22 across that direction, with a root mean square of 1.12. On their own k-mesh, these sums have 0.083 states per eV and atom at the Fermi level.", "The resistivity times λ is 107 × 10⁻¹⁶ Ω m² at 4° from the normal to the bc plane, 112 along b and 182 at 4° from c, with a harmonic mean of 126.", "In this method it has few carriers, whose number rests on a slight overlap of the bands, so these figures are only rough."]}, "run_times": {"this_property": ["r²SCAN single point with band energies, 5 runs (22 atoms, 128 k-points): from 17 s (bands at 57 k-points) to 41 s (bands at 320 k-points) on 16 vCPUs (AMD EPYC), summing to 2.5 min.", "BoltzTraP2, band interpolation and Boltzmann transport, 3 runs (22 atoms, 7 bands): from 2 s (57 irreducible k-points) to 3 s (418 irreducible k-points) on 4 vCPUs (AMD EPYC), summing to 7 s.", "Together these used 40 vCPU-minutes."]}}